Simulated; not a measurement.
{"material": "amorphous Ge₂₈Se₅₅.₄Te₁₆.₆", "family": "chalcogenide glasses", "design": {"Ge": 28, "As": 0, "Sb": 0, "Si": 0, "Ga": 0, "chalcogens": {"Se": 77, "Te": 23}}, "nominal_atomic_percent": {"Ge": 28, "Se": 55.44, "Te": 16.56}, "method": "One small cell of this glass, which a learned potential quenched from the melt. r²SCAN-D3 in the DFT code relaxed the atoms without spin, in a cell whose volume the potential had set, and HSE06 was run on the result. A gap lies between a cell's highest filled and lowest empty levels at Γ. The gap without tail states leaves about four orbitals per hundred atoms out of each band. The formation energy is from the elements' crystals, with no correction. The quench is many orders of magnitude faster than any real melt's, and the glass has no hydrogen or pores, so a deposited film may be denser or lighter. This composition may crystallise or unmix when it is really melted. In tests r²SCAN-D3 lowered the potential's resting cells by 20 to 75 meV/atom, so the potential's structures are approximate.", "check_against_measurements": "None of these values has been checked against measurements.", "atoms_in_the_cell": {"Ge": 22, "Se": 44, "Te": 13}, "shows_crystalline_order": false, "formation_energy_ev_per_atom": -0.132, "r2scan_gap_ev": 1.065, "r2scan_gap_without_tail_states_ev": 1.54, "hse06_gap_ev": 1.468, "hse06_gap_without_tail_states_ev": 2.037, "relaxation": {"converged": true, "steps": 25, "energy_change_ev": -2.76, "largest_force_left_ev_per_angstrom": 0.019}, "structure_from_the_learned_potential": {"cubic_cell_side_angstrom": 13.795, "positions_angstrom": {"Ge": [[1.057, 5.24, 4.112], [0.132, 9.018, 2.957], [12.416, 9.959, 0.346], [10.465, 10.834, 11.856], [7.134, 12.355, 10.519], [9.257, 7.04, 8.556], [5.308, 11.752, 5.503], [2.0, 11.92, 3.601], [5.067, 10.624, 8.979], [11.787, 11.942, 8.144], [1.444, 1.506, 3.774], [12.688, 6.582, 8.231], [5.193, 7.43, 10.983], [1.818, 4.34, 7.6], [0.533, 6.293, 0.795], [8.672, 12.183, 4.446], [6.585, 9.533, 2.984], [9.253, 1.534, 2.702], [5.016, 3.993, 9.398], [5.254, 7.847, 0.226], [13.069, 8.988, 10.302], [7.91, 4.497, 7.179]], "Se": [[5.051, 1.875, 10.528], [6.474, 5.448, 10.599], [6.121, 6.048, 1.512], [7.877, 11.421, 2.327], [9.692, 3.747, 3.473], [12.094, 10.485, 2.627], [11.869, 6.811, 10.449], [4.288, 12.58, 3.527], [4.296, 8.368, 8.992], [6.738, 8.637, 12.327], [13.268, 4.279, 7.978], [2.844, 4.955, 9.657], [10.958, 7.046, 6.747], [2.359, 5.574, 2.155], [6.09, 9.511, 5.318], [4.549, 9.542, 1.709], [1.452, 12.212, 1.29], [7.076, 13.343, 5.798], [11.862, 11.086, 5.913], [12.458, 2.302, 0.388], [3.513, 7.027, 12.631], [0.852, 8.779, 0.561], [0.423, 8.369, 8.187], [5.731, 3.546, 7.164], [2.454, 5.89, 5.921], [0.717, 5.17, 12.524], [4.85, 11.863, 10.986], [12.474, 11.842, 12.689], [13.013, 6.97, 4.055], [7.431, 10.798, 8.74], [9.232, 4.545, 9.136], [13.593, 3.215, 4.082], [10.267, 13.758, 8.048], [7.587, 6.745, 6.659], [0.232, 12.375, 8.811], [3.773, 11.784, 7.322], [3.438, 2.204, 4.882], [10.458, 13.677, 3.901], [0.536, 13.342, 4.803], [9.619, 10.399, 5.771], [1.791, 9.719, 4.466], [10.554, 8.846, 13.193], [10.753, 10.172, 9.487], [8.493, 12.049, 12.453]], "Te": [[8.65, 3.469, 13.246], [6.262, 2.282, 0.146], [2.438, 1.833, 7.207], [8.024, 7.419, 2.468], [10.131, 1.186, 0.17], [9.641, 3.004, 5.908], [11.036, 0.99, 10.255], [11.962, 6.096, 1.798], [6.65, 1.397, 2.703], [1.986, 0.917, 1.283], [12.097, 4.23, 12.533], [13.766, 0.95, 9.718], [7.385, 1.096, 9.822]]}}, "structure_relaxed_by_dft": {"cubic_cell_side_angstrom": 13.795, "positions_angstrom": {"Ge": [[0.949, 5.249, 4.11], [0.708, 8.779, 2.898], [12.458, 9.669, 0.171], [10.504, 10.803, 11.755], [7.259, 12.643, 10.388], [9.362, 7.023, 8.496], [5.123, 11.8, 5.462], [1.646, 11.962, 3.946], [5.06, 10.974, 9.078], [11.63, 11.71, 8.127], [1.397, 1.607, 3.92], [12.832, 6.323, 8.665], [5.188, 7.627, 10.842], [1.961, 4.359, 7.654], [0.559, 6.193, 0.571], [8.511, 12.128, 4.353], [6.398, 9.521, 2.967], [8.994, 1.48, 2.638], [5.423, 4.263, 9.143], [5.241, 7.821, 0.124], [13.168, 8.676, 10.803], [8.184, 4.593, 6.932]], "Se": [[5.55, 2.344, 10.593], [6.746, 5.976, 10.168], [6.238, 6.05, 1.395], [7.612, 11.429, 2.271], [9.714, 3.631, 3.355], [12.43, 10.081, 2.46], [11.698, 6.6, 10.764], [3.947, 12.479, 3.527], [4.036, 8.856, 9.147], [6.619, 8.866, 12.308], [13.542, 4.034, 8.389], [3.23, 5.126, 9.523], [11.341, 6.902, 6.991], [2.288, 5.602, 2.142], [5.95, 9.565, 5.306], [4.393, 9.375, 1.702], [0.653, 12.382, 1.793], [6.931, 13.36, 5.658], [11.631, 10.872, 5.895], [12.145, 2.004, 0.285], [3.623, 6.828, 12.517], [0.697, 8.41, 13.334], [0.781, 7.867, 8.957], [6.021, 3.588, 6.956], [2.274, 5.988, 5.938], [0.704, 4.592, 12.602], [4.963, 12.356, 10.999], [12.47, 11.732, 12.722], [12.956, 6.862, 3.895], [7.39, 10.918, 8.734], [9.258, 4.412, 9.038], [13.525, 3.25, 4.324], [10.404, 13.756, 8.235], [7.959, 6.829, 6.38], [0.119, 11.929, 8.806], [3.744, 12.022, 7.36], [3.487, 2.385, 4.765], [10.273, 13.605, 3.773], [0.588, 13.637, 5.254], [9.386, 10.248, 5.566], [1.25, 9.942, 5.047], [10.393, 8.841, 13.129], [10.661, 9.988, 9.498], [8.576, 12.059, 12.313]], "Te": [[8.297, 4.06, 13.779], [6.195, 2.31, 0.167], [2.947, 2.011, 7.181], [8.0, 7.551, 2.434], [9.66, 1.537, 13.761], [10.021, 3.167, 5.825], [11.472, 0.714, 10.446], [12.015, 5.913, 1.615], [6.399, 1.441, 2.803], [1.811, 0.889, 1.446], [12.013, 4.242, 12.475], [0.131, 0.656, 9.253], [7.782, 1.364, 9.785]]}}, "run_times": ["a learned potential's quench at 0.5 K/ps in LAMMPS, 4 melts to a run, 4 runs (399 to 401 atoms): 6,117 to 7,399 s each on 4 vCPUs (AMD EPYC).", "a learned potential's quench of 6 small cells in LAMMPS (79 atoms): 353 s on 4 vCPUs (AMD EPYC).", "r²SCAN-D3 relaxation, 6 runs (78 to 79 atoms): 143 to 469 s each on 16 vCPUs (Intel Xeon).", "r²SCAN-D3 single point, 6 runs (78 to 79 atoms): 12 to 25 s each on 16 vCPUs (Intel Xeon).", "HSE06 single point, 6 runs (78 to 79 atoms): 40 to 121 s each on 16 vCPUs (Intel Xeon)."]}